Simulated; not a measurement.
{"series": "Adsorption of the hydrides of Si, P, S and Cl on hydroxylated α-Al₂O₃(0001), with 15.3 bridging OH per nm², beyond DFT", "what_changes": "the element", "about": "These values are gathered from the members' own records, and the series may have further members that aren't given here. A pair of members is compared in the methods that have both. The methods disagree on it if two put it in opposite orders, each by more than any stated margin, and it's otherwise too close to tell if one is within that margin. Signs are counted likewise. A percentage is null where the mean size is within the margin. Agreement between methods doesn't show that they're right.", "quantities": [{"quantity": "adsorption energy, in eV", "methods_and_checks": ["Plane-wave PAW DFT, with one adsorbate in a periodic slab's cell. A learned potential proposed the poses, r²SCAN+rVV10 relaxed the best, and the other functionals took its lowest structure, which they relaxed again on metals and left as it was elsewhere, so another form may be lower in them. Each value is for the lowest structure found in which the adsorbate stays whole, counted from the clean slab and the free adsorbate, and is negative for binding. A member that reacted in every start, or in effect in its lowest structure, is missing. Reactions weren't searched for and no barrier was calculated, so a member with no remark on a lower product may be only metastable too. Members can also differ in their cell, as each one's coverage shows, and unlike surfaces in their slab's thickness and in how fully they're ended. The methods beyond DFT are single points on r²SCAN+rVV10's structures. The RPA takes the whole slab and PBEsol's orbitals, and rSE adds renormalised single excitations. A CCSD(T)-corrected value is RPA+rSE's on the slab, or failing that r²SCAN+rVV10's, plus CCSD(T)'s difference from it on a capped cluster."], "members": [{"member": "SiH4", "note": "0.7 per nm²; no bond to the surface; in r²SCAN+rVV10 its class is unchecked against measurements; in RPA+rSE its class is unchecked against measurements", "RPA+rSE": -0.29, "RPA": -0.18, "r²SCAN+rVV10": -0.3, "rev-vdW-DF2": -0.28, "RPBE-D3": -0.33, "HSE06-D3": -0.37, "ωB97M-V": -0.34}, {"member": "PH3", "note": "0.7 per nm²; no bond to the surface; in r²SCAN+rVV10 its class is unchecked against measurements; in RPA+rSE its class is unchecked against measurements", "RPA+rSE": -0.29, "RPA": -0.19, "r²SCAN+rVV10": -0.32, "rev-vdW-DF2": -0.3, "RPBE-D3": -0.33, "HSE06-D3": -0.38, "ωB97M-V": -0.33}, {"member": "H2S", "note": "0.7 per nm²; hydrogen-bonded; in r²SCAN+rVV10 its class is unchecked against measurements; in RPA+rSE its class is unchecked against measurements", "RPA+rSE": -0.37, "RPA": -0.26, "r²SCAN+rVV10": -0.44, "rev-vdW-DF2": -0.4, "RPBE-D3": -0.47, "HSE06-D3": -0.47, "ωB97M-V": -0.38}, {"member": "HCl", "note": "0.7 per nm²; hydrogen-bonded; the search also met a lower product of a reaction, at -1.04 eV in r²SCAN+rVV10; in r²SCAN+rVV10 its class is unchecked against measurements; in RPA+rSE its class is unchecked against measurements", "RPA+rSE": -0.36, "RPA": -0.25, "r²SCAN+rVV10": -0.5, "rev-vdW-DF2": -0.45, "RPBE-D3": -0.46, "HSE06-D3": -0.51, "ωB97M-V": -0.38}], "agreement": {"margin": 0.05, "all methods": {"on_each_member's_sign": {"agree": 4, "disagree": 0}, "on_each_pair's_order": {"agree": 0, "disagree": 0, "too_close_to_tell": 6}}, "RPA against RPA+rSE": {"on_each_member's_sign": {"agree": 4, "disagree": 0}, "on_each_pair's_order": {"agree": 4, "disagree": 0, "too_close_to_tell": 2}, "mean_difference": 0.107, "mean_absolute_difference_as_percent_of_the_mean_size": 32.8, "mean_absolute_difference_in_changes_between_members_as_percent_of_their_mean_size": 9.7}, "r²SCAN+rVV10 against RPA+rSE": {"on_each_member's_sign": {"agree": 4, "disagree": 0}, "on_each_pair's_order": {"agree": 4, "disagree": 0, "too_close_to_tell": 2}, "mean_difference": -0.0625, "mean_absolute_difference_as_percent_of_the_mean_size": 19.1, "mean_absolute_difference_in_changes_between_members_as_percent_of_their_mean_size": 138.7}, "rev-vdW-DF2 against RPA+rSE": {"on_each_member's_sign": {"agree": 4, "disagree": 0}, "on_each_pair's_order": {"agree": 4, "disagree": 0, "too_close_to_tell": 2}, "mean_difference": -0.03, "mean_absolute_difference_as_percent_of_the_mean_size": 10.7, "mean_absolute_difference_in_changes_between_members_as_percent_of_their_mean_size": 103.2}, "RPBE-D3 against RPA+rSE": {"on_each_member's_sign": {"agree": 4, "disagree": 0}, "on_each_pair's_order": {"agree": 4, "disagree": 0, "too_close_to_tell": 2}, "mean_difference": -0.07, "mean_absolute_difference_as_percent_of_the_mean_size": 21.4, "mean_absolute_difference_in_changes_between_members_as_percent_of_their_mean_size": 77.4}, "HSE06-D3 against RPA+rSE": {"on_each_member's_sign": {"agree": 4, "disagree": 0}, "on_each_pair's_order": {"agree": 4, "disagree": 0, "too_close_to_tell": 2}, "mean_difference": -0.105, "mean_absolute_difference_as_percent_of_the_mean_size": 32.1, "mean_absolute_difference_in_changes_between_members_as_percent_of_their_mean_size": 71.0}, "ωB97M-V against RPA+rSE": {"on_each_member's_sign": {"agree": 4, "disagree": 0}, "on_each_pair's_order": {"agree": 0, "disagree": 0, "too_close_to_tell": 6}, "mean_difference": -0.03, "mean_absolute_difference_as_percent_of_the_mean_size": 9.2, "mean_absolute_difference_in_changes_between_members_as_percent_of_their_mean_size": 45.2}}}]}